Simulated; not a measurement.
{"series": "Adsorption of B2H6 on monoclinic ZrO₂(-111)", "what_changes": "how the surface is ended", "about": "These values are gathered from the members' own records, and the series may have further members that aren't given here. A pair of members is compared in the methods that have both. The methods disagree on it if two put it in opposite orders, each by more than any stated margin, and it's otherwise too close to tell if one is within that margin. Signs are counted likewise. A percentage is null where the mean size is within the margin. Agreement between methods doesn't show that they're right.", "quantities": [{"quantity": "adsorption energy, in eV", "methods_and_checks": ["Plane-wave PAW DFT, with one adsorbate in a periodic slab's cell. A learned potential proposed the poses, r²SCAN+rVV10 relaxed the best, and the other functionals took its lowest structure, which they relaxed again on metals and left as it was elsewhere, so another form may be lower in them. Each value is for the lowest structure found in which the adsorbate stays whole, counted from the clean slab and the free adsorbate, and is negative for binding. A member that reacted in every start, or in effect in its lowest structure, is missing. Reactions weren't searched for and no barrier was calculated, so a member with no remark on a lower product may be only metastable too. Members can also differ in their cell, as each one's coverage shows, and unlike surfaces in their slab's thickness and in how fully they're ended."], "members": [{"member": "bare monoclinic ZrO₂(-111)", "note": "0.8 per nm²; H partly bonded to the surface's Zr at 2.38 Å; the search also met a lower product of a reaction, at -1.77 eV in r²SCAN+rVV10; its class is unchecked against measurements", "r²SCAN+rVV10": -0.58, "rev-vdW-DF2": -0.5, "RPBE-D3": -0.5, "HSE06-D3": -0.64, "ωB97M-V": -0.61}, {"member": "fluorinated monoclinic ZrO₂(-111), with 18.0 F per nm²", "note": "0.8 per nm²; H partly bonded to the surface's Zr at 2.40 Å; counted from a metastable form of the clean slab; its class is unchecked against measurements", "r²SCAN+rVV10": -0.38, "rev-vdW-DF2": -0.3, "RPBE-D3": -0.23, "HSE06-D3": -0.42, "ωB97M-V": -0.41}, {"member": "hydroxylated monoclinic ZrO₂(-111), with 4.5 bridging OH per nm²", "note": "0.8 per nm²; H partly bonded to the surface's Zr at 2.49 Å; the search also met a lower product of a reaction, at -1.25 eV in r²SCAN+rVV10; its class is unchecked against measurements", "r²SCAN+rVV10": -0.54, "rev-vdW-DF2": -0.46, "RPBE-D3": -0.49, "HSE06-D3": -0.6, "ωB97M-V": -0.58}], "agreement": {"margin": 0.05, "all methods": {"on_each_member's_sign": {"agree": 3, "disagree": 0}, "on_each_pair's_order": {"agree": 2, "disagree": 0, "too_close_to_tell": 1}}, "rev-vdW-DF2 against r²SCAN+rVV10": {"on_each_member's_sign": {"agree": 3, "disagree": 0}, "on_each_pair's_order": {"agree": 2, "disagree": 0, "too_close_to_tell": 1}, "mean_difference": 0.08, "mean_absolute_difference_as_percent_of_the_mean_size": 16.0, "mean_absolute_difference_in_changes_between_members_as_percent_of_their_mean_size": 0.0}, "RPBE-D3 against r²SCAN+rVV10": {"on_each_member's_sign": {"agree": 3, "disagree": 0}, "on_each_pair's_order": {"agree": 2, "disagree": 0, "too_close_to_tell": 1}, "mean_difference": 0.0933, "mean_absolute_difference_as_percent_of_the_mean_size": 18.7, "mean_absolute_difference_in_changes_between_members_as_percent_of_their_mean_size": 50.0}, "HSE06-D3 against r²SCAN+rVV10": {"on_each_member's_sign": {"agree": 3, "disagree": 0}, "on_each_pair's_order": {"agree": 2, "disagree": 0, "too_close_to_tell": 1}, "mean_difference": -0.0533, "mean_absolute_difference_as_percent_of_the_mean_size": 10.7, "mean_absolute_difference_in_changes_between_members_as_percent_of_their_mean_size": 10.0}, "ωB97M-V against r²SCAN+rVV10": {"on_each_member's_sign": {"agree": 3, "disagree": 0}, "on_each_pair's_order": {"agree": 2, "disagree": 0, "too_close_to_tell": 1}, "mean_difference": -0.0333, "mean_absolute_difference_as_percent_of_the_mean_size": 6.7, "mean_absolute_difference_in_changes_between_members_as_percent_of_their_mean_size": 5.0}}}]}